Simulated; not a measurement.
{"series": "Ordered monolayers: R = ethyl; R–PO(OH)₂ → RPO₃H* + H*", "what_changes": "the face", "about": "These values are gathered from the members' own records, and the series may have further members that aren't given here. A pair of members is compared in the methods that have both. The methods disagree on it if two put it in opposite orders, each by more than any stated margin, and it's otherwise too close to tell if one is within that margin. Signs are counted likewise. A percentage is null where the mean size is within the margin. Agreement between methods doesn't show that they're right.", "quantities": [{"quantity": "the energy of the equation, per molecule, in eV", "methods_and_checks": ["Plane-wave PAW DFT in VASP 6.6.1, at 0 K with no vibrations. rev-vdW-DF2 relaxed the structures, and r²SCAN+rVV10, optB88-vdW and BEEF-vdW are single points on those. Each member's value is that of its density nearest to close packing, of up to three, leaving out any so crowded that a sparser layer is over 0.1 eV lower per molecule and lower even per area, and if possible any with an unbound molecule. Its note gives that density, which also moves its values. These calculations missed our marks against measured monolayers, as their changes of work function are off by 69 to 87%, mostly too negative, and their energies are unchecked. A second, harder search of 55 random layers found a packing over 0.1 eV lower for 3 of them, by up to 0.3 eV (16%). It moved their changes of work function, which depend strongly on the packing, by about 0.14 eV (12%) on average, and by up to 1.6 eV."], "members": [{"member": "bare AlN(10-10)", "note": "At 4.32 molecules per nm². Protons moved as it relaxed. In each cell the molecules have given 4 to the face, where by the equation they give 2. The values are of the relaxed structure. The molecules have pulled 1 Al a cell out of the face, so they may go on to etch it.", "rev-vdW-DF2": -5.75, "r²SCAN+rVV10": -6.17, "optB88-vdW": -6.03, "BEEF-vdW": -5.4}, {"member": "bare Cu₂O(111)", "note": "At 3.23 molecules per nm². One of the face's Cu has moved by 1.5 Å under the layer, and the values include that change of the face.", "rev-vdW-DF2": -2.25, "r²SCAN+rVV10": -2.44, "optB88-vdW": -2.44, "BEEF-vdW": -1.98}, {"member": "bare GaN(10-10)", "note": "At 4.06 molecules per nm². Protons moved as it relaxed. In each cell the molecules have given 3 to the face, where by the equation they give 2. The values are of the relaxed structure.", "rev-vdW-DF2": -4.41, "r²SCAN+rVV10": -4.77, "optB88-vdW": -4.64, "BEEF-vdW": -4.03}, {"member": "bare anatase TiO₂(101)", "note": "At 5.17 molecules per nm². Protons moved as it relaxed. In each cell the molecules have given 1 to the face, where by the equation they give 2. The values are of the relaxed structure.", "rev-vdW-DF2": -1.96, "r²SCAN+rVV10": -2.19, "optB88-vdW": -2.19, "BEEF-vdW": -1.34}, {"member": "bare monoclinic HfO₂(-111)", "note": "At 4.58 molecules per nm². A proton has passed between the cell's heads, which hold 0 and 2 acidic H, so the equation gives only their average form.", "rev-vdW-DF2": -2.88, "r²SCAN+rVV10": -3.17, "optB88-vdW": -3.07, "BEEF-vdW": -2.24}, {"member": "bare monoclinic HfO₂(001)", "note": "At 3.79 molecules per nm².", "rev-vdW-DF2": -3.45, "r²SCAN+rVV10": -3.8, "optB88-vdW": -3.67, "BEEF-vdW": -2.66}, {"member": "bare monoclinic WO₃(001)", "note": "At 3.69 molecules per nm². Protons moved as it relaxed. In each cell the molecules have given none to the face, where by the equation they give 2. The values are of the relaxed structure.", "rev-vdW-DF2": -2.1, "r²SCAN+rVV10": -2.25, "optB88-vdW": -2.31, "BEEF-vdW": -1.43}, {"member": "bare monoclinic ZrO₂(-111)", "note": "At 4.51 molecules per nm². A proton has passed between the cell's heads, which hold 0 and 2 acidic H, so the equation gives only their average form.", "rev-vdW-DF2": -2.74, "r²SCAN+rVV10": -3.01, "optB88-vdW": -2.94, "BEEF-vdW": -2.13}, {"member": "bare rutile SnO₂(110)", "note": "At 3.11 molecules per nm². A proton has passed between the cell's heads, which hold 0 and 2 acidic H, so the equation gives only their average form.", "rev-vdW-DF2": -3.36, "r²SCAN+rVV10": -3.81, "optB88-vdW": -3.56, "BEEF-vdW": -2.8}, {"member": "bare rutile TiO₂(110)", "note": "At 3.49 molecules per nm². Protons moved as it relaxed. In each cell the molecules have given 1 to the face, where by the equation they give 2. The values are of the relaxed structure.", "rev-vdW-DF2": -2.44, "r²SCAN+rVV10": -2.71, "optB88-vdW": -2.66, "BEEF-vdW": -1.78}, {"member": "bare wurtzite ZnO(10-10)", "note": "At 3.98 molecules per nm². A proton has passed between the cell's heads, which hold 0 and 2 acidic H, so the equation gives only their average form.", "rev-vdW-DF2": -3.02, "r²SCAN+rVV10": -3.28, "optB88-vdW": -3.23, "BEEF-vdW": -2.63}, {"member": "bare α-Al₂O₃(0001)", "note": "At 5.11 molecules per nm². Protons moved as it relaxed. In each cell the molecules have given 2 to the face, where by the equation they give 1. The values are of the relaxed structure. One of the face's Al has moved by 1.9 Å under the layer, and the values include that change of the face.", "rev-vdW-DF2": -3.52, "r²SCAN+rVV10": -3.85, "optB88-vdW": -3.76, "BEEF-vdW": -2.91}], "agreement": {"margin": 0.1, "all methods": {"on_each_member's_sign": {"agree": 12, "disagree": 0}, "on_each_pair's_order": {"agree": 60, "disagree": 2, "too_close_to_tell": 4}}, "r²SCAN+rVV10 against rev-vdW-DF2": {"on_each_member's_sign": {"agree": 12, "disagree": 0}, "on_each_pair's_order": {"agree": 62, "disagree": 0, "too_close_to_tell": 4}, "mean_difference": -0.297, "mean_absolute_difference_as_percent_of_the_mean_size": 9.4, "mean_absolute_difference_in_changes_between_members_as_percent_of_their_mean_size": 8.8}, "optB88-vdW against rev-vdW-DF2": {"on_each_member's_sign": {"agree": 12, "disagree": 0}, "on_each_pair's_order": {"agree": 64, "disagree": 0, "too_close_to_tell": 2}, "mean_difference": -0.218, "mean_absolute_difference_as_percent_of_the_mean_size": 6.9, "mean_absolute_difference_in_changes_between_members_as_percent_of_their_mean_size": 2.3}, "BEEF-vdW against rev-vdW-DF2": {"on_each_member's_sign": {"agree": 12, "disagree": 0}, "on_each_pair's_order": {"agree": 61, "disagree": 1, "too_close_to_tell": 4}, "mean_difference": 0.546, "mean_absolute_difference_as_percent_of_the_mean_size": 17.3, "mean_absolute_difference_in_changes_between_members_as_percent_of_their_mean_size": 15.3}}}, {"quantity": "the change of work function, in eV", "methods_and_checks": ["Plane-wave PAW DFT in VASP 6.6.1, at 0 K with no vibrations. rev-vdW-DF2 relaxed the structures, and r²SCAN+rVV10, optB88-vdW and BEEF-vdW are single points on those. Each member's value is that of its density nearest to close packing, of up to three, leaving out any so crowded that a sparser layer is over 0.1 eV lower per molecule and lower even per area, and if possible any with an unbound molecule. Its note gives that density, which also moves its values. These calculations missed our marks against measured monolayers, as their changes of work function are off by 69 to 87%, mostly too negative, and their energies are unchecked. A second, harder search of 55 random layers found a packing over 0.1 eV lower for 3 of them, by up to 0.3 eV (16%). It moved their changes of work function, which depend strongly on the packing, by about 0.14 eV (12%) on average, and by up to 1.6 eV."], "members": [{"member": "bare AlN(10-10)", "note": "At 4.32 molecules per nm². Protons moved as it relaxed. In each cell the molecules have given 4 to the face, where by the equation they give 2. The values are of the relaxed structure. The molecules have pulled 1 Al a cell out of the face, so they may go on to etch it.", "rev-vdW-DF2": -0.7, "r²SCAN+rVV10": -0.61, "optB88-vdW": -0.69, "BEEF-vdW": -0.52}, {"member": "bare Cu₂O(111)", "note": "At 3.23 molecules per nm². One of the face's Cu has moved by 1.5 Å under the layer, and the values include that change of the face.", "rev-vdW-DF2": -0.89, "r²SCAN+rVV10": -0.88, "optB88-vdW": -0.89, "BEEF-vdW": -0.75}, {"member": "bare GaN(10-10)", "note": "At 4.06 molecules per nm². Protons moved as it relaxed. In each cell the molecules have given 3 to the face, where by the equation they give 2. The values are of the relaxed structure.", "rev-vdW-DF2": 0.41, "r²SCAN+rVV10": 0.53, "optB88-vdW": 0.44, "BEEF-vdW": 0.6}, {"member": "bare anatase TiO₂(101)", "note": "At 5.17 molecules per nm². Protons moved as it relaxed. In each cell the molecules have given 1 to the face, where by the equation they give 2. The values are of the relaxed structure.", "rev-vdW-DF2": -1.58, "r²SCAN+rVV10": -1.57, "optB88-vdW": -1.58, "BEEF-vdW": -1.53}, {"member": "bare monoclinic HfO₂(-111)", "note": "At 4.58 molecules per nm². A proton has passed between the cell's heads, which hold 0 and 2 acidic H, so the equation gives only their average form.", "rev-vdW-DF2": -1.36, "r²SCAN+rVV10": -1.3, "optB88-vdW": -1.35, "BEEF-vdW": -1.24}, {"member": "bare monoclinic HfO₂(001)", "note": "At 3.79 molecules per nm².", "rev-vdW-DF2": -1.95, "r²SCAN+rVV10": -1.98, "optB88-vdW": -1.96, "BEEF-vdW": -1.91}, {"member": "bare monoclinic WO₃(001)", "note": "At 3.69 molecules per nm². Protons moved as it relaxed. In each cell the molecules have given none to the face, where by the equation they give 2. The values are of the relaxed structure.", "rev-vdW-DF2": -1.81, "r²SCAN+rVV10": -1.83, "optB88-vdW": -1.82, "BEEF-vdW": -1.82}, {"member": "bare monoclinic ZrO₂(-111)", "note": "At 4.51 molecules per nm². A proton has passed between the cell's heads, which hold 0 and 2 acidic H, so the equation gives only their average form.", "rev-vdW-DF2": -1.14, "r²SCAN+rVV10": -1.08, "optB88-vdW": -1.13, "BEEF-vdW": -1.03}, {"member": "bare rutile SnO₂(110)", "note": "At 3.11 molecules per nm². A proton has passed between the cell's heads, which hold 0 and 2 acidic H, so the equation gives only their average form.", "rev-vdW-DF2": -1.56, "r²SCAN+rVV10": -1.6, "optB88-vdW": -1.56, "BEEF-vdW": -1.5}, {"member": "bare rutile TiO₂(110)", "note": "At 3.49 molecules per nm². Protons moved as it relaxed. In each cell the molecules have given 1 to the face, where by the equation they give 2. The values are of the relaxed structure.", "rev-vdW-DF2": -1.64, "r²SCAN+rVV10": -1.65, "optB88-vdW": -1.63, "BEEF-vdW": -1.58}, {"member": "bare wurtzite ZnO(10-10)", "note": "At 3.98 molecules per nm². A proton has passed between the cell's heads, which hold 0 and 2 acidic H, so the equation gives only their average form.", "rev-vdW-DF2": -0.25, "r²SCAN+rVV10": -0.14, "optB88-vdW": -0.25, "BEEF-vdW": -0.11}, {"member": "bare α-Al₂O₃(0001)", "note": "At 5.11 molecules per nm². Protons moved as it relaxed. In each cell the molecules have given 2 to the face, where by the equation they give 1. The values are of the relaxed structure. One of the face's Al has moved by 1.9 Å under the layer, and the values include that change of the face.", "rev-vdW-DF2": -0.2, "r²SCAN+rVV10": -0.05, "optB88-vdW": -0.18, "BEEF-vdW": -0.05}], "agreement": {"margin": 0.3, "all methods": {"on_each_member's_sign": {"agree": 10, "disagree": 0, "too_close_to_tell": 2}, "on_each_pair's_order": {"agree": 52, "disagree": 0, "too_close_to_tell": 14}}, "r²SCAN+rVV10 against rev-vdW-DF2": {"on_each_member's_sign": {"agree": 10, "disagree": 0, "too_close_to_tell": 2}, "on_each_pair's_order": {"agree": 52, "disagree": 0, "too_close_to_tell": 14}, "mean_difference": 0.0425, "mean_absolute_difference_as_percent_of_the_mean_size": 5.3, "mean_absolute_difference_in_changes_between_members_as_percent_of_their_mean_size": 8.9}, "optB88-vdW against rev-vdW-DF2": {"on_each_member's_sign": {"agree": 10, "disagree": 0, "too_close_to_tell": 2}, "on_each_pair's_order": {"agree": 52, "disagree": 0, "too_close_to_tell": 14}, "mean_difference": 0.00583, "mean_absolute_difference_as_percent_of_the_mean_size": 0.8, "mean_absolute_difference_in_changes_between_members_as_percent_of_their_mean_size": 1.5}, "BEEF-vdW against rev-vdW-DF2": {"on_each_member's_sign": {"agree": 10, "disagree": 0, "too_close_to_tell": 2}, "on_each_pair's_order": {"agree": 52, "disagree": 0, "too_close_to_tell": 14}, "mean_difference": 0.102, "mean_absolute_difference_as_percent_of_the_mean_size": 9.3, "mean_absolute_difference_in_changes_between_members_as_percent_of_their_mean_size": 8.5}}}]}